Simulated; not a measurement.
{"formula": "YAg(SO4)2", "space_group": "P2_1/m", "property": "effective masses", "method": {"name": "r²SCAN without spin–orbit coupling or phonons, as the bare bands' conductivity masses, averaged over each edge's carriers at 300 K", "program": "The DFT code and BoltzTraP2 26.3.1", "known_error": "In our tests against HSE06 with spin–orbit coupling, r²SCAN's mean masses were 8% off for the electrons of 12 semiconductors and 13% off for the holes of nine, which were mostly too light."}, "notes": ["A carrier's mass is the harmonic mean over directions.", "The distance to the next band is the least at one k-point, among the states within 0.1 eV of the edge.", "Values are capped at 50 mₑ. A heavier mass is only rough, and the interpolation's noise can make it far too light.", "Coordinates of k are in the reciprocal axes of the conventional cell.", "The remaining notes are on the crystal's structure and ground state.", "r²SCAN puts Cu's and Ag's filled d levels too high, so such a compound's gap is typically 0.8 to 1.5 eV too narrow, and can close."], "structure": {"cell": {"a": 4.712, "b": 6.862, "c": 9.926, "beta": 95.3}, "sites": [["Ag", "2e", 0.1595, 0.25, 0.36], ["Y", "2e", 0.1576, 0.25, 0.8305], ["S", "2e", 0.631, 0.25, 0.0721], ["S", "2e", 0.6834, 0.25, 0.6061], ["O", "2e", 0.3157, 0.25, 0.0612], ["O", "2e", 0.3839, 0.25, 0.6395], ["O", "2e", 0.6911, 0.25, 0.4602], ["O", "2e", 0.7108, 0.25, 0.9291], ["O", "4f", 0.1623, 0.5803, 0.3263], ["O", "4f", 0.2547, 0.5759, 0.8562]], "relaxed_in": "r²SCAN", "starting_structure": "a guess, made by putting other elements into another crystal's structure, and relaxing or resizing it with learned potentials"}, "values": {"electron_mass_mₑ": 0.64, "electron_masses_by_direction_mₑ": {"along b": 0.47, "normal to the bc plane": 0.7, "along c": 0.85}, "electron_density_of_states_mass_mₑ": 0.64, "effective_density_of_conduction_states_at_300_K_per_cm3": 1.3e+19, "conduction_bottom_at": "Γ", "distance_to_the_next_conduction_band_eV": 1.05, "hole_mass_mₑ": 2.2, "hole_masses_by_direction_mₑ": {"along b": 0.85, "along a": 4.7, "normal to the ab plane": "over 50"}, "hole_density_of_states_mass_mₑ": 6.2, "effective_density_of_valence_states_at_300_K_per_cm3": 3.9e+20, "valence_top_at": "zone-boundary point k = (0.5, 0.5, −0.5)", "distance_to_the_next_valence_band_eV": 0.0}, "ground_state": {"method": "r²SCAN", "program": "dft", "energy_above_hull_meV_per_atom": 0, "magnetic_order": "none"}, "notes_on_the_results": {"notes": ["Holes, whose edge lies at the zone-boundary point k = (0.5, 0.5, −0.5): 0.85 mₑ along b, 4.71 along a and 620 normal to the ab plane, with a harmonic mean of 2.16. Their density-of-states mass, with all bands and valleys, is 6.24 mₑ. Two bands meet at the edge."]}, "run_times": {"this_property": ["r²SCAN single point with band energies, 5 runs (24 atoms, 30 k-points): from 9 s (bands at 55 k-points) to 30 s (bands at 320 k-points) on 16 vCPUs (AMD EPYC), summing to 1.9 min.", "r²SCAN single point with band energies (24 atoms, 30 k-points, bands at 1 k-point): 10 s on 4 vCPUs (AMD EPYC).", "BoltzTraP2, band interpolation and Boltzmann transport (24 atoms, 3 bands, 558 irreducible k-points): 4 s on 4 vCPUs (Intel Xeon).", "Together these used 31 vCPU-minutes."]}}